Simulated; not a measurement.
{"film": "amorphous In–Ga–Zn oxide (In:Ga:Zn = 2:1:2)", "defect": "one Cl in place of an O", "series": "Cl atoms in place of O in amorphous In–Ga–Zn oxide (In:Ga:Zn = 2:1:2), from site to site", "method": "Plane-wave PAW DFT in our DFT code, at the one k-point (¼, ¼, ¼) and at the film's own fixed lattice. r²SCAN found the structures, with the middle of a smooth cutoff at 330 eV in the searches and then at 540 eV. HSE06, DD-PBE0 and HISS are single points at those structures, at 510 eV. DD-PBE0 has 1/ε∞ = 0.265 of exact exchange, by the film's calculated ε∞, and HISS is a double range-separated hybrid. An even number of electrons was relaxed without spin, and then tested for a lower magnetic state in r²SCAN, but not in the hybrids. \"HSE06, relaxed\" is no single point, but has each structure converged again in HSE06. At each charge DFT relaxed starting structures about the site. Where a first round of those gave a form of the wanted sort, with an even number of electrons, a learned potential proposed more. The lowest form of that sort was taken, which needn't be the lowest in the cell. Where hops were searched, it then settled, step by step, into any lower minimum that it reaches with its charge kept, either over less than 0.2 eV or, if that minimum is no hop away, by a way no higher than its lowest hop. The film wasn't annealed about it. At +1 it's the ion Cl⁻ at the chosen O's site, or within 2.5 Å of it. At −1, r²SCAN searched for a form that traps two further electrons on metals, of which one lies within 4.2 Å of that site or of the ion. Where there is none, or the level (+1/−1) lies over the conduction edge, it's a shallow donor as far as this search shows, and any such trap is at most metastable. Its starts had the ion at or beside its site, so that form and level are for an ion that has had no time to diffuse away. Parting into a neutral vacancy and a distant ion is often lower, and is estimated apart, where both were calculated. That adds the vacancy's formation energy to that of the added ion that is its cell's lowest in r²SCAN, with no interaction or barrier. Charge 0 wasn't searched, since all three traps of one electron that we tested gave it to the band in a larger cell. A hop moves the defect by over 1.5 Å, or changes which anions are bonded to each other. It keeps its charge all the way, and in r²SCAN has a barrier back of at least 0.15 eV. Ways on which the charge leaves for a band weren't aimed at, and don't count. A move of under 2.5 Å counts only if the ion both loses a metal and gains one. Changing places with an O was hardly searched. A hop may only cross the void that it's in, and leaving that can take several times as much, so the lowest doesn't show how mobile it is. Its hops were aimed at places between the film's atoms. Most leave its own site vacant, though an O may move in. Those by way of a second vacancy, which may be far lower, weren't searched. A hop's barrier is r²SCAN's highest saddle over the start, with no zero-point energy or correction for images. Where it has several, those within 0.1 eV of that one were tested too, and some lower ones, as where its prefactor is large. Its rate adds the waiting time over any of them that lengthens the wait by a quarter or more in some method. An untested one may still be the slowest. A rate is along that one way, and counts no time in any minimum but the start. A hop's end may fall further. A single hop may be undone, so these aren't the activation energies of diffusion. Climbing-image nudged elastic bands (NEBs) ran towards the likeliest neighbouring minima. A saddle was sought at each hump, and any that converged was relaxed down both sides, until saddles, or NEBs with no hump, joined the two ends, or a few rounds had run. The lowest hops found are given, with each sort of end in turn. Rates are from harmonic transition-state theory with quantum modes and no thermal expansion, times Skodje and Truhlar's tunnelling factor for a parabolic barrier. A prefactor is one saddle's rate divided by exp(−barrier/kT), so it includes the zero-point energy, which the barrier leaves out. Every method's rate has r²SCAN's prefactor, in which any other mode within 15 cm⁻¹ of zero counts as 15. The modes are the whole cell's, at the lower cutoff. Structures and charges are r²SCAN's. A way that was still unjoined after a few rounds of NEBs was dropped, unless those put it under every joined hop, in which case more were run. In, Ga and Zn count as bonded to O, F or N within 2.65, 2.35 and 2.5 Å, and to Cl within 0.35 more. Two anions are bonded within 2.1 Å, or 2.3 with Cl. A metal's count of O leaves out an added O₂. Its bond to O is broken or made if it passes that length by 0.15 Å on both sides.", "film's_making": "The film is modelled by 7 cubic, periodic and stoichiometric cells of 161 atoms, with no surface and no hydrogen of their own. A learned potential cooled each from a melt, at 10 K/ps from 1,900 to 700 K, at no pressure. 1 more of this film's cells was dropped for beginning to crystallise. r²SCAN relaxed the cells to zero pressure, though a cube keeps a shear stress of about 1 GPa, and aged them: it put a vacancy (neutral, and +2) or a proton at each O, or a hydride beside each metal atom, relaxed, undid that and relaxed again, and kept any form that was over 0.04 eV lower with no O–O or metal–metal bond. A wider search can still find lower ones. A sputtered or ALD film isn't made so, and its structure may differ.", "known_errors": "At 14 sites of seven such defects in two compositions, r²SCAN's search was repeated with about twice the starts and paths. Two, of F and Cl in an O's place, found lower starts and hadn't ended. Of the others' 14 lowest barriers, eight stayed within 0.05 eV, and six fell, by 3 to 23%, so a lower hop is often missed. Converged again in cells four times as large, in r²SCAN at the lower cutoff, 13 barriers moved by 0.06 eV (root mean square; 4% of their mean), and one of them by about 20%. Another, which moves 26 atoms, didn't converge there. At the same structures, 94 r²SCAN barriers, none of them O₂'s, differed in VASP by 0.05 eV (root mean square; 4% of their mean), and the oxide ion's by 9%. Against the RPA at the same structures, 131 barriers of F, Cl, N₂ and the oxide ion differed by 8% in r²SCAN, 4% in HSE06, 5% in DD-PBE0 and 14% in HISS (root mean squares, over their mean of 1.3 eV). These defects' prefactors weren't tested, and nor was the harmonic approximation.", "lab_check": "We know of no measured barrier or rate that is surely this defect's, so these values are unchecked.", "cell": {"atoms": "In28 Ga14 Zn28 O91", "side_Å": 12.76, "film's_density_g/cm³": 6.03}, "site": "cell 5, site 157 (InGaZn), an O that was chosen at random, apart from its cell's others", "charges": [{"charge": "+1", "start": {"it_is": "a chloride ion", "its_anions": [{"atom": "Cl", "its_metals_(and_how_many_O_each_has)": "Ga at 2.36 Å (4 O), In at 2.65 Å (4 O)", "Bader_charge_e": -0.67}]}, "search": "36 relaxations at neighbouring places, 27 NEBs and 20 saddles, some of which may be the same", "hops": [{"hop": "Cl moves to another place", "its_move_Å": 4.03, "its_metals": {"kept": "none", "lost": "InGa", "gained": "InZn"}, "from_its_site_at_the_start_and_the_end_Å": [0.8, 4.7], "an_O_ends_within_1_Å_of_where_it_was": false, "saddles_on_the_way": 2, "film's_change": {"furthest_move": "Cl by 4.03 Å", "move_over_0.5_Å": "1 Cl, 7 O, 2 In and 1 Ga", "bonds_broken": "3 In–O and 1 Zn–O", "bonds_made": "1 In–O, 3 Ga–O and 1 Zn–O"}, "saddle": {"its_unstable_mode_moves_most": "Cl", "its_anions": [{"atom": "Cl", "its_metals_(and_how_many_O_each_has)": "In at 2.48 Å (4 O), In at 2.52 Å (4 O)", "Bader_charge_e": -0.64}], "atoms_within_3.5_Å_of_the_moving_Cl_xyz": "Cl 0.00 0.00 0.00; In -2.39 -0.14 -0.63; In 2.44 0.34 -0.53; O 2.26 0.35 1.48; O -0.50 1.39 2.31; O -1.27 -1.14 -2.20; Ga 0.12 -0.10 -2.89; O 1.85 0.51 -2.50; O -2.62 1.77 0.25; In -0.16 -2.86 -1.52; O -0.57 -3.18 0.47", "imaginary_wavenumber_cm⁻¹": 73}, "end": {"it_is": "a chloride ion", "its_anions": [{"atom": "Cl", "its_metals_(and_how_many_O_each_has)": "In at 2.54 Å (4 O), Zn at 2.58 Å (5 O)", "Bader_charge_e": -0.67}]}, "end_over_the_start_eV": {"r²SCAN": 1.09, "HSE06": 1.16, "DD-PBE0": 1.18, "HISS": 1.35, "HSE06, relaxed": 1.14}, "barrier_eV": {"r²SCAN": 1.72, "HSE06": 1.63, "DD-PBE0": 1.62, "HISS": 1.53, "HSE06, relaxed": 1.63}, "barrier's_range_across_methods": {"eV": 0.19, "percent_of_their_mean": 12}, "zero-point_change_eV": 0.06, "rates": {"100 °C": {"prefactor_THz": 0.33, "log10_of_the_rate_per_second": {"r²SCAN": -11.7, "HSE06": -10.5, "DD-PBE0": -10.4, "HISS": -9.1, "HSE06, relaxed": -10.5}, "range_in_decades": 2.6}, "250 °C": {"prefactor_THz": 0.44, "log10_of_the_rate_per_second": {"r²SCAN": -4.9, "HSE06": -4.1, "DD-PBE0": -4.0, "HISS": -3.1, "HSE06, relaxed": -4.0}, "range_in_decades": 1.8}, "400 °C": {"prefactor_THz": 0.49, "log10_of_the_rate_per_second": {"r²SCAN": -1.2, "HSE06": -0.5, "DD-PBE0": -0.4, "HISS": 0.3, "HSE06, relaxed": -0.5}, "range_in_decades": 1.4}}}], "barriers_of_the_other_hops_that_were_found,_in_r²SCAN_at_the_lower_cutoff_eV": [1.88, 2.09, 2.48, 2.62, 3.44, 3.52], "notes": ["r²SCAN's search also met a minimum 1.22 eV under the start, with the defect 3.9 Å away and 10 of the atoms moved by over 0.5 Å."]}], "note_on_the_runs": "A run of rough relaxations has up to four, with the time of all and the steps of the longest.", "run_times": ["rough r²SCAN relaxations of a search, in our DFT code, 10 runs (161 atoms): 331 to 1,377 s each on 4 vCPUs (AMD EPYC, Intel Xeon).", "rough r²SCAN bands, with their saddles and descents, in our DFT code, 27 runs (161 atoms): 236 to 5,434 s each on 4 vCPUs (AMD EPYC, AMD EPYC 9755, Intel Xeon).", "r²SCAN saddle search and single point, in our DFT code (161 atoms): 189 s on 8 vCPUs (AMD EPYC).", "single points in HSE06, DD-PBE0, HISS, with the search for lower states, in our DFT code, 2 runs (161 atoms): 43 to 57 s each on one H100.", "HSE06 saddle search and single point, in our DFT code (161 atoms): 33 s on one H100.", "r²SCAN relaxation and single point, in our DFT code (161 atoms): 156 s on 8 vCPUs (AMD EPYC).", "HSE06 relaxation and single point, in our DFT code (161 atoms): 31 s on one H100.", "the whole cell's rough r²SCAN force constants, by finite differences, in our DFT code, 2 runs (161 atoms): 174 to 196 s each on one H100."]}